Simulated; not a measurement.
{"material": "I4₁md NbAs(001) on Pnnm RuSb₂(101)", "family": "metals on semiconductors and insulators", "design": {"substrate": "RuSb2", "film": "NbAs", "fit": 1}, "method": "One abrupt interface between two stoichiometric slabs in vacuum, at 0 K, with the film strained to the substrate. The bulk runs that line the slabs up are on that build too, but HSE06's edges are from an earlier one, and keep the places that they have there against the middle of r²SCAN+rVV10's gap. Indices are on the axes of each space group's standard setting. Each crystal was relaxed beforehand in r²SCAN+rVV10 in VASP. The learned potential PET-MAD ranked its faces and endings, and with D3 chose the arrangement, and but for magnetic metals and some other magnets set the film's thinning and inner displacements and each slab's far face, which DFT holds as they are. On earlier builds of our DFT code (PAW, 480 eV, dipole correction), r²SCAN+rVV10 first relaxed up to 6 Å on each side of the interface, and the same atoms of each slab alone, for up to three pairs of endings. The reported pair is the one that then had the highest work of separation less the cost of its two cuts, which is the potential's less what the bare slabs gain in DFT. The (001) of NbAs is cut with its metal outermost. Wherever its bare slab's outer plane isn't yet wholly of As, the method starts that slab again with its outer bilayer slid and turned over, so that each Nb lies over an atom of As in the next bilayer, and each As over one of Nb. The film is then joined to the substrate again. PET-MAD, with D3, tries 48 placings of the two relaxed slabs as rigid bodies, and r²SCAN+rVV10 relaxes the best. That cell ends 0.50 J/m² above the first, so the first is reported. In the reported joined cell, NbAs's outer plane is still wholly of Nb. The other bare slab is the search's own, and may not be its lowest. Band edges are those of the unstrained bulk crystals in HSE06, plus any spin–orbit shift, lined up by the atoms' potentials in each slab's middle, and followed to the interface along any field there. The spin–orbit shifts of RuSb₂ are HSE06's own, on that build. They're how far the whole zone's edges move, against the mean potential, when the coupling is turned on.", "check_against_measurements": {"summary": "The barriers were compared with published measurements on 249 pairs, whatever face was measured and with a pair's two barriers related by its measured gap, and were 0.45 eV off for electrons and 0.53 for holes (root mean square), with the largest misses on wide gaps. Their differences between two substrates under one metal beat predicting none, though for electrons only narrowly without the gaps of over 5 eV, but those between two metals on one substrate didn't: they were 0.44 eV off against 0.38, though 70% of those measured at 0.2 eV or more had the right sign. The works were compared with those of 62 pairs, mostly from liquid drops on ceramics or glass and then raised by 28% (the median by which the solid metals' calculated surface energies exceed their liquids' measured surface tensions), and were 0.76 J/m² too high on average, most of all on nitrides, SiC and diamond, and their differences were worse than predicting none (1.04 against 0.54 J/m²). The dipole is unchecked. Where two metals' barriers were calculated to differ by 0.65 eV or more, the measured difference was typically a third of that, so a ranking of metals is the calculation's, and may not hold in real contacts. The 25 electron barriers that were calculated at 0.6 eV or less, with 1.5 eV or more for holes, were 0.5 eV too low on average. About a fifth of the library was added after this comparison: most of its magnets, ordered alloys and semimetals, every crystal of over 24 atoms, and those with Pr, Nd or a noble gas. Eleven electron barriers with those metals, seven of them Cr's, were then 0.77 eV off, or 0.43 without Cr on BN, which was 2.2 eV too low. Three more were stopped unfinished.", "properties": {"electron barrier": {"bar": "missed, with an error in a change of substrate of 0.63 eV, against a bar of 0.40 and 1.31 for predicting no change", "least_change_taken_as_resolved": "0.65 eV"}, "hole barrier": {"bar": "missed, with an error in a change of substrate of 0.80 eV, against a bar of 0.40 and 1.71 for predicting no change", "least_change_taken_as_resolved": "0.8 eV"}}, "failed": {"a barrier's change between two metals on one substrate": "an error of 0.44 eV, against a bar of 0.40 and 0.38 for predicting no change", "work of separation": "an error in a change of 1.04 J/m², against a bar of 0.45 and 0.54 for predicting no change"}}, "known_limit": "Against measurements of liquid metals on crystals with a gap, this method's works of separation did worse than predicting no change. They are those of ideal, clean faces, and can be many times the measured ones, above all on diamond, SiC and nitrides.", "warnings": ["Nothing tests how far the two crystals would react in time, or whether this interface could be grown. Other faces, endings or oxygen contents can give very different values."], "caution": "Some of these results are doubtful; see the notes after them.", "substrate": {"formula": "RuSb2", "space_group": "Pnnm", "lattice_lengths_A": [5.96, 6.696, 3.201], "face": "(101)", "cells_in_the_ending": 1, "outer_planes_before_relaxing": "Sb₂, Ru₂ at 0.5 Å, Sb₂ at 1.0 Å, Sb₂ at 2.8 Å", "on_the_relaxed_bare_face": "each element's outermost atom lies at a depth of 0.0 Å for Sb and 0.6 Å for Ru", "hse06_gap_eV": 0.52, "r2scan_rvv10_gap_without_spin_orbit_coupling_eV": 0.18, "spin_orbit_coupling_included": true, "bare_ionisation_energy_eV": 4.88, "bare_electron_affinity_eV": 4.36}, "film": {"formula": "NbAs", "space_group": "I4_1md", "lattice_lengths_A": [3.454, 3.454, 11.718], "face": "(001)", "cells_in_the_ending": 1, "outer_planes_before_relaxing": "Nb, As at 1.0 Å, Nb at 2.9 Å", "on_the_relaxed_bare_face": "each element's outermost atom lies at a depth of 0.0 Å for As and 1.1 Å for Nb", "note": "The lattice lengths are the unstrained crystal's, and the bare levels the strained film's.", "bare_work_function_eV": 4.45}, "fit": "4 cells of NbAs(001) on 1 of RuSb₂(101), with [100] along [010], in 45.3 Å² and 80 atoms; the film is strained by −2.1% and −3.0% in the plane and +2.9% along its normal", "values": {"electron_barrier_eV": 0.14, "hole_barrier_eV": 0.38, "work_of_separation_J_per_m2": 1.81, "shortest_distance_across_A": 2.62, "interface_dipole_eV": -0.05}, "standard_errors": {}, "definitions": {"electron_barrier_eV": "The substrate's conduction edge less the Fermi level.", "hole_barrier_eV": "The Fermi level less the substrate's valence edge.", "work_of_separation_J_per_m2": "The energy to part the interface into two relaxed slabs, with the film still strained.", "shortest_distance_across_A": "The shortest distance between an atom of the substrate and one of the film.", "interface_dipole_eV": "How far joining raises the film's levels against the substrate's, from where a common vacuum level puts them."}, "search": ["the learned potential PET-MAD, with D3's dispersion, relaxed 32 placings, and has a work of separation of 3.76 J/m² for this one, against its own bare slabs", "RuSb₂ ends, before relaxing and in one cell of its face, in Sb₂, Ru₂ at 0.5 Å, Sb₂ at 1.0 Å, Sb₂ at 2.8 Å", "NbAs ends, before relaxing and in one cell of its face, in Nb, As at 1.0 Å, Nb at 2.9 Å"], "other_endings": [], "bonding": "shortest distance across 2.62 Å (Nb–Ru, the film's atom first); contacts within 1.17 times their covalent radii and 0.7 Å of both atoms' shortest: Nb–Ru 4.4 per nm² at 2.62–2.76 Å, Nb–Sb 19.9 per nm² at 2.77–3.25 Å", "structure": {"cell_A": [[6.696, 0.0, 0.0], [0.0, 6.765, 0.0], [0.0, 0.0, 46.08]], "symbols": "Sb Sb Ru Ru Sb Sb Sb Sb Ru Ru Sb Sb Sb Sb Ru Ru Sb Sb Sb Sb Ru Ru Sb Sb Sb Sb Ru Ru Sb Sb Sb Sb Ru Ru Sb Sb Sb Sb Ru Ru Sb Sb Sb Sb Ru Ru Sb Sb As Nb As Nb As Nb As Nb As Nb As Nb As Nb As Nb As Nb As Nb As Nb As Nb As Nb As Nb As Nb As Nb", "substrate_atoms": 48, "positions_from_the_learned_potential_A": [[2.38, 2.92, 6.75], [0.98, 6.3, 6.76], [0.08, 3.94, 7.31], [3.27, 0.56, 7.31], [4.32, 4.94, 7.52], [5.73, 1.55, 7.53], [2.39, 1.38, 9.55], [0.96, 4.75, 9.55], [6.68, 2.31, 10.04], [3.36, 5.7, 10.04], [4.3, 3.31, 10.5], [5.75, 6.68, 10.5], [2.4, 6.62, 12.32], [0.95, 3.24, 12.32], [0.0, 0.81, 12.83], [3.35, 4.19, 12.83], [4.3, 1.76, 13.34], [5.75, 5.15, 13.34], [2.4, 5.1, 15.14], [0.95, 1.72, 15.14], [0.0, 6.06, 15.65], [3.35, 2.68, 15.65], [4.3, 0.25, 16.16], [5.75, 3.63, 16.16], [2.4, 3.59, 17.96], [0.95, 0.21, 17.96], [0.0, 4.54, 18.47], [3.35, 1.16, 18.47], [4.3, 5.5, 18.98], [5.75, 2.12, 18.98], [2.4, 2.07, 20.78], [0.95, 5.46, 20.78], [0.0, 3.03, 21.29], [3.35, 6.41, 21.29], [4.3, 3.99, 21.8], [5.75, 0.6, 21.8], [2.42, 0.55, 23.59], [0.95, 3.95, 23.58], [0.02, 1.53, 24.09], [3.34, 4.92, 24.14], [4.3, 2.5, 24.57], [5.77, 5.84, 24.59], [2.4, 5.65, 26.6], [1.08, 2.17, 26.39], [6.69, 6.62, 26.96], [3.38, 3.27, 26.93], [4.33, 0.87, 27.21], [5.85, 4.12, 27.39], [0.79, 0.75, 39.33], [5.82, 2.44, 38.34], [0.79, 2.45, 36.34], [5.81, 0.76, 35.31], [5.81, 2.44, 33.35], [0.79, 0.76, 32.31], [2.45, 0.75, 30.28], [0.77, 5.8, 29.31], [4.14, 0.75, 39.33], [2.47, 2.44, 38.34], [4.14, 2.45, 36.34], [2.46, 0.76, 35.31], [2.46, 2.43, 33.35], [4.13, 0.76, 32.3], [5.82, 0.73, 30.33], [4.13, 5.76, 29.27], [0.79, 4.14, 39.33], [5.82, 5.83, 38.34], [0.79, 5.83, 36.34], [5.81, 4.14, 35.31], [5.81, 5.84, 33.35], [0.8, 4.14, 32.37], [2.44, 4.12, 30.36], [0.75, 2.49, 29.24], [4.14, 4.14, 39.33], [2.47, 5.83, 38.34], [4.14, 5.83, 36.34], [2.46, 4.14, 35.31], [2.46, 5.85, 33.35], [4.12, 4.14, 32.36], [5.83, 4.16, 30.46], [4.18, 2.51, 29.45]], "relaxed_positions_A": [[2.38, 2.92, 6.75], [0.98, 6.3, 6.76], [0.08, 3.94, 7.31], [3.27, 0.56, 7.31], [4.32, 4.94, 7.52], [5.73, 1.55, 7.53], [2.39, 1.38, 9.55], [0.96, 4.75, 9.55], [6.68, 2.31, 10.04], [3.36, 5.7, 10.04], [4.3, 3.31, 10.5], [5.75, 6.68, 10.5], [2.4, 6.62, 12.32], [0.95, 3.24, 12.32], [0.0, 0.81, 12.83], [3.35, 4.19, 12.83], [4.3, 1.76, 13.34], [5.75, 5.15, 13.34], [2.4, 5.1, 15.14], [0.95, 1.72, 15.14], [0.0, 6.06, 15.65], [3.35, 2.68, 15.65], [4.3, 0.25, 16.16], [5.75, 3.63, 16.16], [2.4, 3.59, 17.96], [0.95, 0.21, 17.96], [0.0, 4.54, 18.47], [3.35, 1.16, 18.47], [4.3, 5.5, 18.98], [5.75, 2.12, 18.98], [2.4, 2.07, 20.78], [0.95, 5.46, 20.78], [0.0, 3.03, 21.29], [3.35, 6.41, 21.29], [4.3, 3.99, 21.8], [5.75, 0.6, 21.8], [2.4, 0.54, 23.59], [0.95, 3.93, 23.6], [0.02, 1.51, 24.1], [3.34, 4.91, 24.12], [4.29, 2.5, 24.57], [5.76, 5.84, 24.61], [2.37, 5.64, 26.59], [1.06, 2.18, 26.42], [6.66, 6.64, 26.98], [3.34, 3.28, 26.95], [4.31, 0.87, 27.21], [5.81, 4.12, 27.42], [0.81, 0.75, 39.4], [5.83, 2.44, 38.41], [0.81, 2.45, 36.41], [5.83, 0.76, 35.38], [5.83, 2.44, 33.4], [0.82, 0.75, 32.34], [2.45, 0.77, 30.29], [0.81, 5.79, 29.31], [4.16, 0.75, 39.4], [2.48, 2.44, 38.41], [4.16, 2.45, 36.41], [2.48, 0.76, 35.38], [2.49, 2.43, 33.4], [4.15, 0.76, 32.33], [5.87, 0.73, 30.35], [4.15, 5.78, 29.31], [0.81, 4.14, 39.4], [5.83, 5.83, 38.41], [0.81, 5.83, 36.41], [5.83, 4.14, 35.38], [5.83, 5.84, 33.4], [0.83, 4.15, 32.42], [2.47, 4.12, 30.38], [0.75, 2.52, 29.27], [4.16, 4.14, 39.4], [2.48, 5.83, 38.41], [4.16, 5.83, 36.41], [2.48, 4.14, 35.38], [2.49, 5.85, 33.4], [4.14, 4.14, 32.39], [5.86, 4.18, 30.48], [4.22, 2.5, 29.45]], "largest_force_eV_per_A": 0.048}, "notes_on_the_results": {"warnings": ["The slab of RuSb₂ carries a field, by which its levels are put 0.22 eV lower at the interface than in its middle. The values are less sure for that.", "Alone, the slab of RuSb₂ has states deep in its gap, as a face that isn't fully reconstructed does. Its bare levels, the dipole and the work may therefore be far from a real surface's, and so may the line-up where the crystals hardly bond.", "Alone, the slab of NbAs has rearranged, moving an atom of Nb by 2.1 Å. Its bare levels are that slab's, and the work is measured against it.", "The new slab is one more start, and not a search of the face's reconstructions, and the second joined cell is one more placing. A lower joined cell would have a higher work, and could have another line-up and dipole. The comparison with measurements had each search's own bare slabs and joined cell, so it doesn't test a work that is found this way.", "The comparison with measurements had no search of the whole zone, and took every spin–orbit shift from r²SCAN, so it doesn't test how the edges of RuSb₂ are found here."]}, "run_times": ["structure search with the learned potential PET-MAD and D3 (80 atoms): 110 s on 16 vCPUs (AMD EPYC).", "r²SCAN+rVV10 potentials and edges of a bulk crystal in our DFT code (6 atoms): 5 s on 16 vCPUs (AMD EPYC).", "HSE06 band edges of a bulk crystal in our DFT code (6 atoms): 38 s on 16 vCPUs (Intel Xeon).", "r²SCAN+rVV10 relaxation of a slab in our DFT code, 3 runs (32 to 80 atoms): 87 to 282 s each on 16 vCPUs (AMD EPYC).", "r²SCAN+rVV10 single point of a slab in our DFT code, 3 runs (32 to 80 atoms): 28 to 304 s each on 16 vCPUs (AMD EPYC).", "r²SCAN+rVV10 single point of a slab in our DFT code, 2 runs (80 atoms): 326 to 455 s each on 16 vCPUs (Intel Xeon).", "r²SCAN+rVV10 single point of a slab in our DFT code, 3 runs (32 to 48 atoms): 44 to 154 s each on 8 vCPUs (AMD EPYC, Intel Xeon).", "potentials and band edges of a bulk crystal in our DFT code, in r²SCAN+rVV10 (6 atoms): 3 s on 16 vCPUs (AMD EPYC).", "r²SCAN+rVV10 relaxation of a slab in our DFT code (32 atoms): 65 s on 8 vCPUs (AMD EPYC).", "search of a film's placings with the learned potential PET-MAD and D3 (80 atoms): 44 s on 16 vCPUs (AMD EPYC).", "r²SCAN+rVV10 relaxation of a slab in our DFT code (80 atoms): 392 s on 16 vCPUs (AMD EPYC).", "HSE06 band edges of RuSb₂, at listed points and over the zone, in our DFT code (6 atoms): 15 s on 16 vCPUs (AMD EPYC).", "HSE06 band edges of RuSb₂ over the zone, without and with spin–orbit coupling, each started from r²SCAN, in our DFT code (6 atoms): 76 s on 16 vCPUs (Intel Xeon)."]}